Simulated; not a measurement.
{"formula": "Y2Ni3CuSn4", "space_group": "P-4m2", "property": "Bader charges", "method": {"name": "r²SCAN, with Bader's analysis of the density", "program": "our DFT code", "known_error": "In our tests on over 100 crystals, our DFT code's and VASP's mean charges of an element differed by 0.01 e in the median, and by about 0.3 e at most, in perchlorates, where our DFT code's match a calculation with all the electrons."}, "notes": ["Sites are numbered by element in the order of the structure's list, and are given only where an element's atoms differ by 0.05 e or more.", "A Bader charge is not an oxidation state: in a salt it's usually smaller, and in an alloy it also counts how the atoms share the space.", "Our own script averages the atoms' charges, and gives any maximum of the density on a bond between two like atoms of a non-metal or metalloid to those atoms.", "Electrons between the atoms, as in an electride, count as an atom's unless the density has a maximum there.", "The values leave out spin–orbit coupling."], "structure": {"cell": {"a": 4.341, "c": 10.237}, "sites": [["Y", "2g", 0, 0.5, 0.2409], ["Ni", "1a", 0, 0, 0], ["Ni", "2g", 0, 0.5, 0.6284], ["Cu", "1b", 0.5, 0.5, 0], ["Sn", "1c", 0.5, 0.5, 0.5], ["Sn", "1d", 0, 0, 0.5], ["Sn", "2g", 0, 0.5, 0.8688]], "relaxed_in": "r²SCAN", "starting_structure": "a guess, made by putting other elements into a known structure and scaling its cell"}, "values": {"mean_charges_e": {"Y": 1.72, "Ni": -0.71, "Cu": -0.4, "Sn": -0.22}, "charges_of_unlike_sites_e": {"Ni1": -0.56, "Ni2": -0.79, "Sn1": -0.06, "Sn2": -0.06, "Sn3": -0.39}, "mean_basin_volumes_Å3": {"Y": 16.8, "Ni": 17.0, "Cu": 16.1, "Sn": 23.1}}, "ground_state": {"method": "r²SCAN", "program": "our DFT code", "energy_above_hull_meV_per_atom": 28, "magnetic_order": "none"}, "run_times": {"this_property": ["Our DFT code, r²SCAN single point with Bader charges (10 atoms, 486 k-points): 42 s on 4 vCPUs (AMD EPYC)."]}}